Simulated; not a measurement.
{"formula": "TcO(SO4)", "space_group": "C2/c", "property": "a calculation that gave no result", "of": {"calculation": "a fit to the energies of spin orders", "settings": {"transition": "Curie"}}, "method": {"name": "a fit to the energies of spin orders, for the crystal as relaxed in r²SCAN", "program": "The DFT code for the ground state"}, "notes": ["The remaining notes are on the crystal's structure and ground state.", "r²SCAN can choose the wrong magnetic order, or give one to a crystal that really has none."], "caution": "Some of these results are doubtful; see the notes after them.", "structure": {"cell": {"a": 5.144, "b": 13.869, "c": 9.625, "beta": 88.92}, "sites": [["Tc", "4c", 0.25, 0.25, 0], ["Tc", "4e", 0, 0.583, 0.25], ["S", "8f", 0.2387, 0.1096, 0.5662], ["O", "8f", 0.0272, 0.147, 0.9076], ["O", "8f", 0.075, 0.3101, 0.409], ["O", "8f", 0.197, 0.3309, 0.8451], ["O", "8f", 0.2244, 0.4673, 0.3338], ["O", "8f", 0.2569, 0.0721, 0.4222]], "relaxed_in": "r²SCAN", "starting_structure": "a guess, made by putting other elements into another crystal's structure, and relaxing or resizing it with learned potentials"}, "ground_state": {"method": "r²SCAN", "program": "dft", "energy_above_hull_meV_per_atom": 0, "magnetic_order": "ferrimagnetic"}, "notes_on_the_results": {"notes": ["Those differ slightly, which adds to the error of any difference between the runs, and can by itself fail a check.", "The calculation in r²SCAN gave no ordering temperature. The couplings were to be fitted to the energies of collinear orders. 13 runs were made, in cells of up to 56 atoms, of which 7 are left out, for moments that changed their sizes or directions. The k-meshes have 36 to 72 points. That leaves too few to fix the couplings, so there are no values. Spins that turn over or change size with their order don't follow a Heisenberg model.", "The remaining notes are on the crystal's structure and ground state.", "Without a U, the gap in r²SCAN of a compound with moments on an open d shell can be several times too narrow."]}, "run_times": {"this_calculation": ["r²SCAN single point, 11 runs (spin-polarised): from 25 s (28 atoms, 72 k-points) to 89 s (56 atoms, 36 k-points) on 16 vCPUs (Intel Xeon), summing to 9.2 min.", "r²SCAN single point (56 atoms, 36 k-points, spin-polarised): 15 min on 16 vCPUs (Intel Xeon).", "r²SCAN single point (56 atoms, 36 k-points, spin-polarised): 17 min on 32 vCPUs (Intel Xeon).", "r²SCAN single point, with its SCF unconverged (56 atoms, 36 k-points, spin-polarised): 8.3 min on 16 vCPUs (Intel Xeon).", "Together these used 18 vCPU-hours."]}}